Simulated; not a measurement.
{"series": "added Cl, on bare cubic TaN(100)", "what_changes": "the coverage", "about": "These values are gathered from the members' own records, and the series may have further members that aren't given here. A pair of members is compared in the methods that have both. The methods disagree on it if two put it in opposite orders, each by more than any stated margin, and it's otherwise too close to tell if one is within that margin. Signs are counted likewise. A percentage is null where the mean size is within the margin. Agreement between methods doesn't show that they're right.", "quantities": [{"quantity": "the mean energy of 1/2 Cl₂(g) → Cl(surface), in eV", "methods_and_checks": ["r²SCAN+rVV10, on the lowest structures that a search on learned potentials and DFT's relaxations found. A mean or a change counts from the starting surface. RPBE and rev-vdW-DF2 are single points on the r²SCAN+rVV10 structures and lattice, and of those only rev-vdW-DF2 has dispersion. The cell keeps the untreated lattice, so a modified layer can be strained. Energies have no zero-point, thermal or spin–orbit terms, and none is a barrier. These values haven't been checked against measurements. "], "members": [{"member": "1.3 per nm², or 1/8 for each (1×1) cell of the unreconstructed face", "note": "The added atoms lie on the surface, and break none of its back bonds. Its own record lists a doubt.", "r²SCAN+rVV10": -3.16, "RPBE": -2.51, "rev-vdW-DF2": -2.82}, {"member": "2.6 per nm², or 1/4 for each (1×1) cell of the unreconstructed face", "note": "The added atoms lie on the surface, and break none of its back bonds. Its own record lists a doubt.", "r²SCAN+rVV10": -3.08, "RPBE": -2.44, "rev-vdW-DF2": -2.77}, {"member": "5.2 per nm², or 1/2 for each (1×1) cell of the unreconstructed face", "note": "The added atoms lie on the surface, and break none of its back bonds. Its own record lists a doubt.", "r²SCAN+rVV10": -3.01, "RPBE": -2.32, "rev-vdW-DF2": -2.69}, {"member": "7.8 per nm², or 3/4 for each (1×1) cell of the unreconstructed face", "note": "The added atoms lie on the surface, and break none of its back bonds. Its own record lists a doubt.", "r²SCAN+rVV10": -2.81, "RPBE": -2.08, "rev-vdW-DF2": -2.54}, {"member": "10.4 per nm², or 1 for each (1×1) cell of the unreconstructed face", "note": "Back bonds broken in the cell: 4. Added atoms that lie beneath a neighbour: 0. Atoms other than H, N, O, S and halogens that lie over 1.2 Å from the starting places that they best match: 1 Ta (up to 3.0 Å; 1 lifted by over 1.5 Å, and at most 2.2). Its own record lists a doubt.", "r²SCAN+rVV10": -2.62, "RPBE": -1.9, "rev-vdW-DF2": -2.34}, {"member": "15.6 per nm², or 3/2 for each (1×1) cell of the unreconstructed face", "note": "Back bonds broken in the cell: 16. Added atoms that lie beneath a neighbour: 8. Atoms other than H, N, O, S and halogens that lie over 1.2 Å from the starting places that they best match: 8 Ta (up to 5.0 Å; 8 lifted by over 1.5 Å, and at most 4.9). With so many moved, another matching of the atoms could give far fewer broken and new bonds. The added atoms have parted a group of 32 of its own atoms from the rest, so which atom came from where is unsure. Its own record lists a doubt.", "r²SCAN+rVV10": -2.42, "RPBE": -1.88, "rev-vdW-DF2": -2.16}, {"member": "20.8 per nm², or 2 for each (1×1) cell of the unreconstructed face", "note": "Back bonds broken in the cell: 20. Added atoms that lie beneath a neighbour: 8. Atoms other than H, N, O, S and halogens that lie over 1.2 Å from the starting places that they best match: 8 Ta (up to 7.4 Å; 8 lifted by over 1.5 Å, and at most 7.1). With so many moved, another matching of the atoms could give far fewer broken and new bonds. The added atoms have parted a group of 32 of its own atoms from the rest, so which atom came from where is unsure. Its own record lists a doubt.", "r²SCAN+rVV10": -2.36, "RPBE": -1.79, "rev-vdW-DF2": -2.12}], "agreement": {"margin": 0.03, "all methods": {"on_each_member's_sign": {"agree": 7, "disagree": 0}, "on_each_pair's_order": {"agree": 20, "disagree": 0, "too_close_to_tell": 1}}, "RPBE against r²SCAN+rVV10": {"on_each_member's_sign": {"agree": 7, "disagree": 0}, "on_each_pair's_order": {"agree": 20, "disagree": 0, "too_close_to_tell": 1}, "mean_difference": 0.649, "mean_absolute_difference_as_percent_of_the_mean_size": 23.3, "mean_absolute_difference_in_changes_between_members_as_percent_of_their_mean_size": 22.4}, "rev-vdW-DF2 against r²SCAN+rVV10": {"on_each_member's_sign": {"agree": 7, "disagree": 0}, "on_each_pair's_order": {"agree": 21, "disagree": 0}, "mean_difference": 0.289, "mean_absolute_difference_as_percent_of_the_mean_size": 10.4, "mean_absolute_difference_in_changes_between_members_as_percent_of_their_mean_size": 11.2}}}, {"quantity": "the change of the work function, in eV", "methods_and_checks": [{"for": ["1.3 per nm², or 1/8 for each (1×1) cell of the unreconstructed face", "2.6 per nm², or 1/4 for each (1×1) cell of the unreconstructed face", "5.2 per nm², or 1/2 for each (1×1) cell of the unreconstructed face", "7.8 per nm², or 3/4 for each (1×1) cell of the unreconstructed face"], "about": "r²SCAN+rVV10, on the lowest structures that a search on learned potentials and DFT's relaxations found. A mean or a change counts from the starting surface. RPBE and rev-vdW-DF2 are single points on the r²SCAN+rVV10 structures and lattice, and of those only rev-vdW-DF2 has dispersion. The cell keeps the untreated lattice, so a modified layer can be strained. Energies have no zero-point, thermal or spin–orbit terms, and none is a barrier. These values haven't been checked against measurements. "}, {"for": ["10.4 per nm², or 1 for each (1×1) cell of the unreconstructed face", "15.6 per nm², or 3/2 for each (1×1) cell of the unreconstructed face", "20.8 per nm², or 2 for each (1×1) cell of the unreconstructed face"], "about": "r²SCAN+rVV10, on the lowest structures that a search on learned potentials and DFT's relaxations found. A mean or a change counts from the starting surface. RPBE and rev-vdW-DF2 are single points on the r²SCAN+rVV10 structures and lattice, and of those only rev-vdW-DF2 has dispersion. The cell keeps the untreated lattice, so a modified layer can be strained. Energies have no zero-point, thermal or spin–orbit terms, and none is a barrier. These values haven't been checked against measurements. A rebuilt layer's shift of levels depends on the structure that its search ended in, which all the methods share. In 76 such layers a second search moved it by a mean 22% (0.24 eV) in r²SCAN+rVV10, and by up to 2 eV, with a change of sign. It moved 78 plain overlayers' shifts by a mean 4%, and seven of those by 0.05 to 0.5 eV."}], "members": [{"member": "1.3 per nm², or 1/8 for each (1×1) cell of the unreconstructed face", "note": "Its own record lists a doubt.", "r²SCAN+rVV10": 1.01, "RPBE": 1.0, "rev-vdW-DF2": 0.93}, {"member": "2.6 per nm², or 1/4 for each (1×1) cell of the unreconstructed face", "note": "Its own record lists a doubt.", "r²SCAN+rVV10": 1.83, "RPBE": 1.8, "rev-vdW-DF2": 1.65}, {"member": "5.2 per nm², or 1/2 for each (1×1) cell of the unreconstructed face", "note": "Its own record lists a doubt.", "r²SCAN+rVV10": 2.59, "RPBE": 2.55, "rev-vdW-DF2": 2.3}, {"member": "7.8 per nm², or 3/4 for each (1×1) cell of the unreconstructed face", "note": "Its own record lists a doubt.", "r²SCAN+rVV10": 2.85, "RPBE": 2.77, "rev-vdW-DF2": 2.49}, {"member": "10.4 per nm², or 1 for each (1×1) cell of the unreconstructed face", "note": "Its own record lists a doubt.", "r²SCAN+rVV10": 2.07, "RPBE": 2.02, "rev-vdW-DF2": 1.75}, {"member": "15.6 per nm², or 3/2 for each (1×1) cell of the unreconstructed face", "note": "Its own record lists a doubt.", "r²SCAN+rVV10": 2.79, "RPBE": 2.74, "rev-vdW-DF2": 2.49}, {"member": "20.8 per nm², or 2 for each (1×1) cell of the unreconstructed face", "note": "Its own record lists a doubt.", "r²SCAN+rVV10": 2.9, "RPBE": 2.82, "rev-vdW-DF2": 2.53}], "agreement": {"margin": 0.03, "all methods": {"on_each_member's_sign": {"agree": 7, "disagree": 0}, "on_each_pair's_order": {"agree": 20, "disagree": 0, "too_close_to_tell": 1}}, "RPBE against r²SCAN+rVV10": {"on_each_member's_sign": {"agree": 7, "disagree": 0}, "on_each_pair's_order": {"agree": 20, "disagree": 0, "too_close_to_tell": 1}, "mean_difference": -0.0486, "mean_absolute_difference_as_percent_of_the_mean_size": 2.1, "mean_absolute_difference_in_changes_between_members_as_percent_of_their_mean_size": 3.8}, "rev-vdW-DF2 against r²SCAN+rVV10": {"on_each_member's_sign": {"agree": 7, "disagree": 0}, "on_each_pair's_order": {"agree": 20, "disagree": 0, "too_close_to_tell": 1}, "mean_difference": -0.271, "mean_absolute_difference_as_percent_of_the_mean_size": 11.8, "mean_absolute_difference_in_changes_between_members_as_percent_of_their_mean_size": 14.9}}}, {"quantity": "the energy to take off TaCl(g), in eV", "methods_and_checks": ["r²SCAN+rVV10. Each value is one local removal from the lowest structure that a search found, with ligands from within 5 Å. What stays behind was only relaxed, so a value is an upper bound, and can jump by several eV between members with the atom that was within reach and how well its hole heals. All the methods share those structures, so their agreement doesn't make such a jump a trend in etching. None has been checked against a measurement. RPBE and rev-vdW-DF2 are single points on the r²SCAN+rVV10 structures and lattice, and of those only rev-vdW-DF2 has dispersion. The cell keeps the untreated lattice, so a modified layer can be strained. Energies have no zero-point, thermal or spin–orbit terms, and none is a barrier."], "members": [{"member": "1.3 per nm², or 1/8 for each (1×1) cell of the unreconstructed face", "note": "Bonds cut: 5 Ta–N. It had 1 of its 1 ligand already. Its own record lists a doubt.", "r²SCAN+rVV10": 8.76, "RPBE": 7.34, "rev-vdW-DF2": 8.87}, {"member": "2.6 per nm², or 1/4 for each (1×1) cell of the unreconstructed face", "note": "Bonds cut: 5 Ta–N. It had 1 of its 1 ligand already. Its own record lists a doubt.", "r²SCAN+rVV10": 8.51, "RPBE": 7.09, "rev-vdW-DF2": 8.67}, {"member": "5.2 per nm², or 1/2 for each (1×1) cell of the unreconstructed face", "note": "Bonds cut: 5 Ta–N. It had 1 of its 1 ligand already. Its own record lists a doubt.", "r²SCAN+rVV10": 8.38, "RPBE": 6.79, "rev-vdW-DF2": 8.51}, {"member": "7.8 per nm², or 3/4 for each (1×1) cell of the unreconstructed face", "note": "Bonds cut: 5 Ta–N. It had 1 of its 1 ligand already. Its own record lists a doubt.", "r²SCAN+rVV10": 7.9, "RPBE": 6.02, "rev-vdW-DF2": 8.1}, {"member": "10.4 per nm², or 1 for each (1×1) cell of the unreconstructed face", "note": "Bonds cut: 5 Ta–N. It had 1 of its 1 ligand already. Its own record lists a doubt.", "r²SCAN+rVV10": 7.45, "RPBE": 5.39, "rev-vdW-DF2": 7.59}, {"member": "15.6 per nm², or 3/2 for each (1×1) cell of the unreconstructed face", "note": "Bonds cut: 5 Ta–N. It had 1 of its 1 ligand already. Its own record lists a doubt.", "r²SCAN+rVV10": 8.01, "RPBE": 6.44, "rev-vdW-DF2": 8.1}], "agreement": {"margin": 0.03, "all methods": {"on_each_member's_sign": {"agree": 6, "disagree": 0}, "on_each_pair's_order": {"agree": 14, "disagree": 0, "too_close_to_tell": 1}}, "RPBE against r²SCAN+rVV10": {"on_each_member's_sign": {"agree": 6, "disagree": 0}, "on_each_pair's_order": {"agree": 15, "disagree": 0}, "mean_difference": -1.66, "mean_absolute_difference_as_percent_of_the_mean_size": 20.3, "mean_absolute_difference_in_changes_between_members_as_percent_of_their_mean_size": 52.6}, "rev-vdW-DF2 against r²SCAN+rVV10": {"on_each_member's_sign": {"agree": 6, "disagree": 0}, "on_each_pair's_order": {"agree": 14, "disagree": 0, "too_close_to_tell": 1}, "mean_difference": 0.138, "mean_absolute_difference_as_percent_of_the_mean_size": 1.7, "mean_absolute_difference_in_changes_between_members_as_percent_of_their_mean_size": 8.1}}}, {"quantity": "the energy to take off TaCl₅(g), in eV", "methods_and_checks": ["r²SCAN+rVV10. Each value is one local removal from the lowest structure that a search found, with ligands from within 5 Å. What stays behind was only relaxed, so a value is an upper bound, and can jump by several eV between members with the atom that was within reach and how well its hole heals. All the methods share those structures, so their agreement doesn't make such a jump a trend in etching. None has been checked against a measurement. RPBE and rev-vdW-DF2 are single points on the r²SCAN+rVV10 structures and lattice, and of those only rev-vdW-DF2 has dispersion. The cell keeps the untreated lattice, so a modified layer can be strained. Energies have no zero-point, thermal or spin–orbit terms, and none is a barrier."], "members": [{"member": "7.8 per nm², or 3/4 for each (1×1) cell of the unreconstructed face", "note": "Bonds cut: 5 Ta–N and 4 Ta–Cl. It had 1 of its 5 ligands, and took 4 from other atoms. Its own record lists a doubt.", "r²SCAN+rVV10": 5.38, "RPBE": 2.02, "rev-vdW-DF2": 4.95}, {"member": "10.4 per nm², or 1 for each (1×1) cell of the unreconstructed face", "note": "Bonds cut: 1 Ta–N and 4 Ta–Cl. It had 4 of its 5 ligands, and took 1 from other atoms. With the rest in its lowest known form it would be 3.45 eV in r²SCAN+rVV10, by a run with a doubt. Its own record lists a doubt.", "r²SCAN+rVV10": 3.68, "RPBE": 0.29, "rev-vdW-DF2": 3.29}, {"member": "15.6 per nm², or 3/2 for each (1×1) cell of the unreconstructed face", "note": "Bonds cut: 5 Ta–N and 6 Ta–Cl. It had none of its 5 ligands, and took 5 from other atoms. With the rest in its lowest known form it would be 1.66 eV in r²SCAN+rVV10, by a run with a doubt. Its own record lists a doubt.", "r²SCAN+rVV10": 7.05, "RPBE": 3.15, "rev-vdW-DF2": 6.15}, {"member": "20.8 per nm², or 2 for each (1×1) cell of the unreconstructed face", "note": "Bonds cut: 1 Ta–N and 3 Ta–Cl. It had 5 of its 5 ligands already. With the rest in its lowest known form it would be 3.01 eV in r²SCAN+rVV10, by a run with a doubt. Its own record lists a doubt.", "r²SCAN+rVV10": 3.21, "RPBE": 0.06, "rev-vdW-DF2": 2.86}], "agreement": {"margin": 0.03, "all methods": {"on_each_member's_sign": {"agree": 4, "disagree": 0}, "on_each_pair's_order": {"agree": 6, "disagree": 0}}, "RPBE against r²SCAN+rVV10": {"on_each_member's_sign": {"agree": 4, "disagree": 0}, "on_each_pair's_order": {"agree": 6, "disagree": 0}, "mean_difference": -3.45, "mean_absolute_difference_as_percent_of_the_mean_size": 71.4, "mean_absolute_difference_in_changes_between_members_as_percent_of_their_mean_size": 17.2}, "rev-vdW-DF2 against r²SCAN+rVV10": {"on_each_member's_sign": {"agree": 4, "disagree": 0}, "on_each_pair's_order": {"agree": 6, "disagree": 0}, "mean_difference": -0.517, "mean_absolute_difference_as_percent_of_the_mean_size": 10.7, "mean_absolute_difference_in_changes_between_members_as_percent_of_their_mean_size": 12.8}}}]}